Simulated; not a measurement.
{"formula": "Cu8SnS8", "space_group": "P-4m2", "property": "Bader charges", "method": {"name": "r²SCAN, with Bader's analysis of the density", "program": "our DFT code", "known_error": "In our tests on over 100 crystals, our DFT code's and VASP's mean charges of an element differed by 0.01 e in the median, and by about 0.3 e at most, in perchlorates, where our DFT code's match a calculation with all the electrons."}, "notes": ["Sites are numbered by element in the order of the structure's list, and are given only where an element's atoms differ by 0.05 e or more.", "A Bader charge is not an oxidation state: in a salt it's usually smaller, and in an alloy it also counts how the atoms share the space.", "Our own script averages the atoms' charges, and gives any maximum of the density on a bond between two like atoms of a non-metal or metalloid to those atoms.", "Electrons between the atoms, as in an electride, count as an atom's unless the density has a maximum there.", "The values leave out spin–orbit coupling."], "structure": {"cell": {"a": 7.514, "c": 5.329}, "sites": [["Cu", "1a", 0, 0, 0], ["Cu", "1d", 0, 0, 0.5], ["Cu", "2g", 0, 0.5, 0.4959], ["Cu", "4h", 0.2476, 0.2476, 0], ["Sn", "1c", 0.5, 0.5, 0.5], ["S", "4j", 0.2524, 0, 0.7463], ["S", "4k", 0.2355, 0.5, 0.7638]], "relaxed_in": "r²SCAN", "starting_structure": "a guess, made by putting other elements into another crystal's structure, and relaxing or resizing it with learned potentials"}, "values": {"mean_charges_e": {"Cu": 0.59, "Sn": 1.52, "S": -0.79}, "charges_of_unlike_sites_e": {"Cu1": 0.55, "Cu2": 0.6, "Cu3": 0.62, "Cu4": 0.59}, "mean_basin_volumes_Å3": {"Cu": 12.7, "Sn": 18.3, "S": 22.6}}, "ground_state": {"method": "r²SCAN", "program": "our DFT code", "energy_above_hull_meV_per_atom": 4, "magnetic_order": "none"}, "run_times": {"this_property": ["Our DFT code, r²SCAN single point with Bader charges (17 atoms, 300 k-points): 80 s on 4 vCPUs (AMD EPYC)."]}}